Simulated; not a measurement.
{"material": "Pa-3 RuSe₂(100) on Pm-3m BaZrO₃(100)", "family": "junctions of semiconductors and insulators", "design": {"substrate": "BaZrO3", "film": "RuSe2", "fit": 1}, "method": "One abrupt interface between two stoichiometric slabs in vacuum, at 0 K, with the film strained to the substrate. Indices are on the axes of each space group's standard setting. Each crystal was relaxed beforehand in r²SCAN+rVV10 in VASP. The learned potential PET-MAD ranked its faces and endings, and with D3 chose the arrangement, and but for magnetic metals and some other magnets set the film's thinning and inner displacements and each slab's far face, which DFT holds as they are. r²SCAN+rVV10 in our DFT code (PAW, 480 eV, dipole correction) relaxed up to 6 Å on each side of the interface, and the same atoms of each slab alone, for up to three pairs of endings. The values are those of the pair with the highest work of separation less the cost of its two cuts, which is the potential's less what the bare slabs gain in DFT. Band edges are those of the unstrained bulk crystals in HSE06, plus any spin–orbit shift from r²SCAN in VASP, lined up by the atoms' potentials in each slab's middle, and followed to the interface along any field there.", "check_against_measurements": {"summary": "The valence offsets were compared with published measurements on 103 pairs, whatever face was measured, and the conduction offsets on 40, many of them derived from measured gaps. They were 0.91 and 0.93 eV off (root mean square). Half of the valence offsets were within 0.38 eV, but 19 missed by over 1 eV, and the worst by 3.9 eV. Sorted afterwards, those with a face that is said to be made neutral by a partly filled plane, or with a warning of a field, did no better than predicting no change, and those with a gap of over 6 eV were about 1.2 eV off. The work and the dipole are unchecked. About a fifth of the library was added after this comparison: most of its magnets, ordered alloys and semimetals, every crystal of over 24 atoms, and those with Pr, Nd or a noble gas.", "properties": {"valence offset": {"bar": "missed, with a mean error in a change of 0.92 eV, against a bar of 0.35 and 1.76 for predicting no change", "least_change_taken_as_resolved": "0.95 eV"}, "conduction offset": {"bar": "missed, with a mean error in a change of 0.70 eV, against a bar of 0.35 and 1.42 for predicting no change", "least_change_taken_as_resolved": "0.95 eV"}}}, "warnings": ["Nothing tests how far the two crystals would react in time, or whether this interface could be grown. Other faces, endings or oxygen contents can give very different values."], "substrate": {"formula": "BaZrO3", "space_group": "Pm-3m", "lattice_lengths_A": [4.195, 4.195, 4.195], "face": "(100)", "cells_in_the_ending": 1, "outer_planes_before_relaxing": "ZrO₂, BaO at 2.1 Å", "on_the_relaxed_bare_face": "each element's outermost atom lies at a depth of 0.0 Å for O, 0.0 Å for Zr and 1.9 Å for Ba", "hse06_gap_eV": 4.68, "r2scan_rvv10_gap_without_spin_orbit_coupling_eV": 3.74, "spin_orbit_coupling_included": true, "bare_ionisation_energy_eV": 6.45, "bare_electron_affinity_eV": 1.77}, "film": {"formula": "RuSe2", "space_group": "Pa-3", "lattice_lengths_A": [5.957, 5.957, 5.957], "face": "(100)", "cells_in_the_ending": 1, "outer_planes_before_relaxing": "Se₂, Ru₂ at 0.7 Å, Se₂ at 1.4 Å, Se₂ at 3.0 Å", "on_the_relaxed_bare_face": "each element's outermost atom lies at a depth of 0.0 Å for Se and 0.8 Å for Ru", "note": "The lattice lengths are the unstrained crystal's, and the bare levels the strained film's.", "hse06_gap_eV": 1.23, "r2scan_rvv10_gap_without_spin_orbit_coupling_eV": 0.47, "spin_orbit_coupling_included": true, "bare_ionisation_energy_eV": 5.93, "bare_electron_affinity_eV": 4.7}, "fit": "1 cell of RuSe₂(100) on 2 of BaZrO₃(100), with [001] along [011], in 35.2 Å² and 98 atoms; the film is strained by −0.4% and −0.4% in the plane and +0.3% along its normal", "values": {"valence_offset_eV": 0.27, "conduction_offset_eV": -3.18, "work_of_separation_J_per_m2": 0.71, "shortest_distance_across_A": 2.92, "interface_dipole_eV": -0.25, "alignment": "straddling (type I), with the lower conduction edge in RuSe₂ and the higher valence edge in RuSe₂"}, "standard_errors": {}, "definitions": {"valence_offset_eV": "The film's valence edge less the substrate's.", "conduction_offset_eV": "The film's conduction edge less the substrate's.", "work_of_separation_J_per_m2": "The energy to part the interface into two relaxed slabs, with the film still strained.", "shortest_distance_across_A": "The shortest distance between an atom of the substrate and one of the film.", "interface_dipole_eV": "How far joining raises the film's levels against the substrate's, from where a common vacuum level puts them."}, "search": ["the learned potential PET-MAD, with D3's dispersion, relaxed 32 placings of 2 pairs of endings, and has a work of separation of 0.88 J/m² for this one", "BaZrO₃ ends, before relaxing and in one cell of its face, in ZrO₂, BaO at 2.1 Å", "RuSe₂ ends, before relaxing and in one cell of its face, in Se₂, Ru₂ at 0.7 Å, Se₂ at 1.4 Å, Se₂ at 3.0 Å"], "other_endings": ["in the same DFT with BaZrO₃ ending in BaO, ZrO₂ at 2.1 Å, which ranks 0.19 J/m² behind: valence offset −0.03 eV, conduction offset −3.48 eV, dipole +1.12 eV and work of separation 0.52 J/m², with a bare ionisation energy of 4.78 eV for BaZrO₃ and Se–Ba nearest across (its joined cell's furthest atom, of Ba, moved 0.19 Å)"], "bonding": "shortest distance across 2.92 Å (Se–Zr, the film's atom first); contacts within 1.17 times their covalent radii and 0.7 Å of both atoms' shortest: Se–Zr 5.7 per nm² at 2.92 Å", "structure": {"cell_A": [[4.195, 4.195, 0.0], [-4.195, 4.195, 0.0], [0.0, 0.0, 57.6]], "symbols": "Ba O Zr O O Ba O Zr O O Ba O Zr O O Ba O Zr O O Ba O Zr O O Ba O Zr O O Ba O Zr O O Ba O Zr O O Ba O Zr O O Ba O Zr O O Se Se Ru Ru Se Se Se Se Ru Ru Se Se Se Se Ru Ru Se Se Se Se Ru Ru Se Se Se Se Ru Ru Se Se Se Se Ru Ru Se Se Se Se Ru Ru Se Se Se Se Ru Ru Se Se", "substrate_atoms": 50, "positions_from_the_learned_potential_A": [[-4.19, 4.2, 7.02], [2.09, 2.09, 6.87], [-2.1, 6.29, 8.91], [-0.0, 2.09, 8.94], [-2.1, 4.19, 8.94], [0.0, 8.39, 11.09], [-2.1, 6.29, 11.06], [2.1, 2.1, 13.15], [0.0, 2.1, 13.15], [-2.1, 4.19, 13.15], [0.0, 0.0, 15.25], [2.1, 2.1, 15.25], [2.1, 2.1, 17.35], [0.0, 2.1, 17.35], [-2.1, 4.19, 17.35], [0.0, 0.0, 19.45], [2.1, 2.1, 19.45], [-2.09, 6.29, 21.54], [-0.0, 2.14, 21.53], [-2.14, 4.2, 21.48], [4.19, 4.19, 23.72], [-2.04, 6.25, 23.63], [-2.1, 6.28, 25.67], [0.0, 2.09, 25.53], [-2.09, 4.2, 25.68], [0.01, 4.2, 7.02], [2.09, 6.29, 6.87], [-2.1, 2.1, 8.91], [-0.0, 6.29, 8.94], [2.1, 4.19, 8.94], [0.0, 4.19, 11.09], [2.1, 6.29, 11.06], [2.1, 6.29, 13.15], [0.0, 6.29, 13.15], [2.1, 4.19, 13.15], [0.0, 4.19, 15.25], [2.1, 6.29, 15.25], [2.1, 6.29, 17.35], [0.0, 6.29, 17.35], [2.1, 4.19, 17.35], [0.0, 4.19, 19.45], [2.1, 6.29, 19.45], [2.09, 6.3, 21.54], [-0.0, 6.25, 21.48], [2.14, 4.2, 21.53], [-0.0, 4.19, 23.72], [-2.14, 2.16, 23.63], [2.09, 6.29, 25.66], [-0.0, 6.3, 25.68], [2.08, 4.2, 25.53], [-3.47, 3.94, 50.73], [-0.3, 4.96, 50.73], [1.71, 6.04, 49.89], [-2.39, 5.94, 49.89], [2.87, 3.92, 49.38], [-0.31, 2.91, 49.38], [-2.38, 5.04, 47.75], [0.8, 6.05, 47.75], [-0.27, 3.96, 47.05], [3.92, 3.96, 47.05], [1.82, 2.89, 46.33], [-1.35, 1.86, 46.33], [-3.47, 3.96, 44.78], [-0.28, 4.96, 44.78], [1.82, 6.05, 44.06], [1.82, 1.86, 44.06], [2.91, 3.95, 43.34], [-0.28, 2.95, 43.34], [-2.38, 5.05, 41.79], [0.81, 6.05, 41.79], [-0.28, 3.96, 41.08], [3.91, 3.96, 41.08], [1.82, 2.86, 40.36], [-1.37, 1.86, 40.36], [-3.47, 3.96, 38.81], [-0.28, 4.96, 38.81], [1.82, 6.05, 38.09], [1.82, 1.86, 38.09], [2.91, 3.95, 37.37], [-0.28, 2.95, 37.37], [-2.38, 5.05, 35.82], [0.81, 6.05, 35.82], [-0.28, 3.96, 35.1], [3.91, 3.96, 35.1], [1.82, 2.86, 34.39], [-1.37, 1.86, 34.38], [-3.46, 3.96, 32.84], [-0.28, 4.98, 32.84], [1.82, 6.05, 32.11], [1.82, 1.86, 32.11], [2.91, 3.95, 31.41], [-0.28, 2.95, 31.41], [-2.41, 5.0, 29.8], [0.76, 6.02, 29.8], [-0.31, 3.86, 29.26], [3.82, 3.92, 29.26], [1.79, 2.86, 28.46], [-1.37, 1.83, 28.47]], "relaxed_positions_A": [[-4.19, 4.2, 7.02], [2.09, 2.09, 6.87], [-2.1, 6.29, 8.91], [-0.0, 2.09, 8.94], [-2.1, 4.19, 8.94], [0.0, 8.39, 11.09], [-2.1, 6.29, 11.06], [2.1, 2.1, 13.15], [0.0, 2.1, 13.15], [-2.1, 4.19, 13.15], [0.0, 0.0, 15.25], [2.1, 2.1, 15.25], [2.1, 2.1, 17.35], [0.0, 2.1, 17.35], [-2.1, 4.19, 17.35], [0.0, 0.0, 19.45], [2.1, 2.1, 19.45], [-2.09, 6.29, 21.53], [-0.0, 2.13, 21.56], [-2.13, 4.19, 21.5], [4.18, 4.2, 23.71], [-2.04, 6.24, 23.64], [-2.1, 6.28, 25.65], [0.0, 2.08, 25.59], [-2.08, 4.2, 25.76], [0.01, 4.2, 7.02], [2.09, 6.29, 6.87], [-2.1, 2.1, 8.91], [-0.0, 6.29, 8.94], [2.1, 4.19, 8.94], [0.0, 4.19, 11.09], [2.1, 6.29, 11.06], [2.1, 6.29, 13.15], [0.0, 6.29, 13.15], [2.1, 4.19, 13.15], [0.0, 4.19, 15.25], [2.1, 6.29, 15.25], [2.1, 6.29, 17.35], [0.0, 6.29, 17.35], [2.1, 4.19, 17.35], [0.0, 4.19, 19.45], [2.1, 6.29, 19.45], [2.09, 6.3, 21.53], [-0.0, 6.26, 21.5], [2.12, 4.19, 21.56], [0.0, 4.19, 23.71], [-2.16, 2.16, 23.64], [2.08, 6.3, 25.65], [-0.0, 6.32, 25.76], [2.08, 4.2, 25.59], [-3.46, 3.94, 50.69], [-0.28, 4.96, 50.69], [1.72, 6.04, 49.86], [-2.38, 5.95, 49.86], [2.89, 3.93, 49.34], [-0.3, 2.92, 49.34], [-2.36, 5.04, 47.71], [0.82, 6.06, 47.71], [-0.26, 3.96, 47.01], [3.94, 3.97, 47.01], [1.84, 2.89, 46.29], [-1.34, 1.87, 46.29], [-3.45, 3.96, 44.74], [-0.26, 4.96, 44.74], [1.83, 6.06, 44.02], [1.84, 1.86, 44.02], [2.93, 3.96, 43.31], [-0.26, 2.96, 43.31], [-2.36, 5.05, 41.75], [0.83, 6.06, 41.76], [-0.26, 3.96, 41.04], [3.93, 3.96, 41.04], [1.83, 2.87, 40.32], [-1.36, 1.87, 40.32], [-3.45, 3.96, 38.77], [-0.26, 4.96, 38.77], [1.83, 6.06, 38.05], [1.84, 1.86, 38.05], [2.93, 3.96, 37.33], [-0.26, 2.96, 37.33], [-2.36, 5.05, 35.78], [0.83, 6.06, 35.78], [-0.26, 3.96, 35.07], [3.93, 3.96, 35.06], [1.83, 2.87, 34.35], [-1.36, 1.87, 34.35], [-3.45, 3.96, 32.81], [-0.27, 4.97, 32.81], [1.83, 6.06, 32.08], [1.83, 1.86, 32.08], [2.92, 3.95, 31.37], [-0.27, 2.95, 31.37], [-2.4, 5.01, 29.8], [0.78, 6.02, 29.8], [-0.3, 3.87, 29.21], [3.85, 3.92, 29.21], [1.81, 2.87, 28.45], [-1.35, 1.84, 28.45]], "largest_force_eV_per_A": 0.022}, "run_times": ["structure search with the learned potential PET-MAD and D3 (98 atoms): 262 s on 16 vCPUs (AMD EPYC).", "r²SCAN+rVV10 potentials and edges of a bulk crystal in our DFT code, 2 runs (5 to 12 atoms): 5 to 6 s each on 16 vCPUs (AMD EPYC).", "HSE06 band edges of a bulk crystal in our DFT code, 2 runs (5 to 12 atoms): 5 to 13 s each on 16 vCPUs (AMD EPYC).", "r²SCAN+rVV10 relaxation of a slab in our DFT code, 5 runs (48 to 98 atoms): 33 to 1,288 s each on 16 vCPUs (AMD EPYC, Intel Xeon).", "r²SCAN+rVV10 single point of a slab in our DFT code, 5 runs (48 to 98 atoms): 21 to 269 s each on 16 vCPUs (AMD EPYC)."]}